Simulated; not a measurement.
{"material": "Ima2 Sr₂In₂O₅(100) on P-43n Ag₃PO₄(100)", "family": "junctions of semiconductors and insulators", "design": {"substrate": "Ag3PO4", "film": "Sr2In2O5", "fit": 1}, "method": "One abrupt interface between two stoichiometric slabs in vacuum, at 0 K, with the film strained to the substrate. Each crystal was relaxed beforehand in r²SCAN+rVV10 in VASP. The learned potential PET-MAD ranked its faces and endings, and with D3 chose the arrangement, and but for a ferromagnet set the film's thinning and inner displacements and each slab's far face, which DFT holds as they are. r²SCAN+rVV10 in our DFT code (PAW, 480 eV, dipole correction) relaxed up to 6 Å on each side of the interface, and the same atoms of each slab alone, for up to three pairs of endings. The values are those of the pair with the highest work of separation less what its two cuts cost in the potential. Band edges are those of the unstrained bulk crystals in HSE06, plus any spin–orbit shift from r²SCAN in VASP, lined up by the atoms' potentials in each slab's middle, and followed to the interface along any field there.", "check_against_measurements": {"summary": "The valence offsets were compared with published measurements on 103 pairs, whatever face was measured, and the conduction offsets on 40, many of them derived from measured gaps. They were 0.91 and 0.93 eV off (root mean square). Half of the valence offsets were within 0.38 eV, but 19 missed by over 1 eV, and the worst by 3.9 eV. Sorted afterwards, those with a face that is said to be made neutral by a partly filled plane, or with a warning of a field, did no better than predicting no change, and those with a gap of over 6 eV were about 1.2 eV off. The work and the dipole are unchecked. About a fifth of the library was added after this comparison: most of its magnets, ordered alloys and semimetals, every crystal of over 24 atoms, and those with Pr, Nd or a noble gas.", "properties": {"valence offset": {"bar": "missed, with a mean error in a change of 0.92 eV, against a bar of 0.35 and 1.76 for predicting no change", "least_change_taken_as_resolved": "0.95 eV"}, "conduction offset": {"bar": "missed, with a mean error in a change of 0.70 eV, against a bar of 0.35 and 1.42 for predicting no change", "least_change_taken_as_resolved": "0.95 eV"}}}, "warnings": ["Ag₃PO₄'s bare levels, and so the dipole, are those of its partly filled plane, and may be far from a real surface's.", "Nothing tests whether the two crystals would react, or whether this interface could be grown. Other faces, endings or oxygen contents can give very different values."], "caution": "Some of these results are doubtful; see the notes after them.", "substrate": {"formula": "Ag3PO4", "space_group": "P-43n", "lattice_lengths_A": [5.982, 5.982, 5.982], "face": "(100)", "cells_in_the_ending": 2, "outer_planes_before_relaxing": "Ag, O₄ at 0.6 Å, Ag₄P₂ at 1.5 Å, O₄ at 2.4 Å", "hse06_gap_eV": 1.77, "spin_orbit_coupling_included": true, "bare_ionisation_energy_eV": 6.79, "bare_electron_affinity_eV": 5.02}, "film": {"formula": "Sr2In2O5", "space_group": "Ima2", "lattice_lengths_A": [15.853, 6.059, 5.819], "face": "(100)", "cells_in_the_ending": 1, "outer_planes_before_relaxing": "InO, O₂ at 1.8 Å, Sr₂ at 2.3 Å", "hse06_gap_eV": 2.3, "spin_orbit_coupling_included": true, "bare_ionisation_energy_eV": 5.55, "bare_electron_affinity_eV": 3.25}, "fit": "2 cells of Sr₂In₂O₅(100) on 2 of Ag₃PO₄(100), with [01-1] along [011], in 71.6 Å² and 236 atoms; the film is strained by +2.8% and −1.3% in the plane and −0.3% along its normal", "values": {"valence_offset_eV": 0.93, "conduction_offset_eV": 1.46, "work_of_separation_J_per_m2": 1.68, "shortest_distance_across_A": 2.01, "interface_dipole_eV": -0.32, "alignment": "staggered (type II), with the lower conduction edge in Ag₃PO₄ and the higher valence edge in Sr₂In₂O₅"}, "standard_errors": {"valence_offset_eV": 0.2, "conduction_offset_eV": 0.2}, "definitions": {"valence_offset_eV": "The film's valence edge less the substrate's.", "conduction_offset_eV": "The film's conduction edge less the substrate's.", "work_of_separation_J_per_m2": "The energy to part the interface into two relaxed slabs, with the film still strained.", "shortest_distance_across_A": "The shortest distance between an atom of the substrate and one of the film.", "interface_dipole_eV": "How far joining raises the film's levels against the substrate's, from where a common vacuum level puts them.", "standard_errors": "Rough allowances for tied endings, a field in a slab or charge in r²SCAN's bands. They aren't statistical, and leave out the method's own error."}, "search": ["the learned potential PET-MAD, with D3's dispersion, relaxed 32 placings, and has a work of separation of 1.68 J/m² for this one", "Ag₃PO₄(100) is made neutral by a partly filled outer plane, and ends, before relaxing and in 2 cells of its face, in Ag, O₄ at 0.6 Å, Ag₄P₂ at 1.5 Å, O₄ at 2.4 Å", "Sr₂In₂O₅ ends, before relaxing and in one cell of its face, in InO, O₂ at 1.8 Å, Sr₂ at 2.3 Å"], "other_endings": [], "bonding": "shortest distance across 2.01 Å (O–Ag, the film's atom first); contacts within 1.17 times their covalent radii and 0.7 Å of both atoms' shortest: O–Ag 9.8 per nm² at 2.01–2.39 Å, In–O 5.6 per nm² at 2.20–2.36 Å, Sr–O 2.8 per nm² at 2.49–2.51 Å", "structure": {"cell_A": [[5.982, 5.982, 0.0], [-5.982, 5.982, 0.0], [0.0, 0.0, 61.44]], "symbols": "Ag O O O O Ag Ag P Ag Ag P O O O O Ag Ag O O O O Ag Ag P Ag Ag P O O O O Ag Ag O O O O Ag Ag P Ag Ag P O O O O Ag Ag O O O O Ag Ag P Ag Ag P O O O O Ag Ag O O O O Ag Ag P Ag Ag P O O O O Ag Ag O O O O Ag Ag P Ag Ag P O O O O Ag Ag O O O O Ag Ag P Ag Ag P O O O O Ag Ag O O O O Ag Ag P Ag Ag P O O O O Ag In O O O Sr Sr O O In In O O Sr Sr O O In In O O O O Sr Sr O O In In O O Sr Sr O O In In O O O O Sr Sr O O In In O O Sr Sr O O In O In O O O Sr Sr O O In In O O Sr Sr O O In In O O O O Sr Sr O O In In O O Sr Sr O O In In O O O O Sr Sr O O In In O O Sr Sr O O In O", "substrate_atoms": 128, "positions_from_the_learned_potential_A": [[2.97, 5.97, 6.88], [2.2, 4.0, 6.98], [-1.96, 8.13, 7.03], [1.96, 9.79, 7.05], [3.77, 7.93, 6.98], [-0.01, 10.33, 7.97], [0.01, 7.54, 7.96], [-2.92, 8.98, 7.83], [0.11, 4.35, 7.93], [-0.11, 1.56, 7.93], [2.92, 8.94, 7.84], [-2.1, 9.85, 8.86], [2.02, 2.11, 8.61], [-2.01, 3.83, 8.61], [2.1, 8.08, 8.88], [2.99, 5.97, 9.7], [-2.99, 5.97, 9.32], [0.89, 5.08, 10.08], [-0.94, 6.82, 10.07], [-5.04, 5.12, 10.08], [5.09, 6.86, 10.07], [-1.57, 8.96, 10.95], [1.49, 2.96, 10.86], [-5.95, 5.99, 10.97], [-1.59, 3.01, 10.86], [1.47, 8.96, 10.96], [-0.04, 5.95, 10.97], [-0.85, 11.07, 11.87], [0.9, 0.95, 11.85], [-0.91, 5.02, 11.85], [0.84, 6.85, 11.86], [2.99, 5.98, 12.46], [-2.99, 5.98, 12.46], [2.1, 3.88, 13.07], [-2.1, 8.08, 13.07], [-3.88, 3.88, 13.07], [-2.1, 2.1, 13.07], [-0.0, 10.47, 13.96], [0.0, 7.48, 13.96], [2.99, 2.99, 13.96], [-0.0, 4.49, 13.96], [0.0, 1.5, 13.96], [-2.99, 2.99, 13.96], [3.88, 3.88, 14.85], [-3.88, 8.08, 14.85], [-2.1, 3.88, 14.85], [2.1, 8.08, 14.85], [2.99, 5.98, 15.46], [-2.99, 5.98, 15.46], [0.89, 5.09, 16.06], [-0.89, 6.88, 16.06], [-5.09, 5.09, 16.06], [-0.89, 0.89, 16.06], [-1.5, 8.97, 16.95], [1.5, 2.99, 16.95], [0.0, 0.0, 16.95], [-1.5, 2.99, 16.95], [1.5, 8.97, 16.95], [0.0, 5.98, 16.95], [5.09, 5.09, 17.84], [0.89, 0.89, 17.84], [-0.89, 5.09, 17.84], [0.89, 6.88, 17.84], [2.99, 5.98, 18.45], [-2.99, 5.98, 18.45], [2.1, 3.88, 19.05], [-2.1, 8.08, 19.05], [-3.88, 3.88, 19.05], [-2.1, 2.1, 19.05], [-0.0, 10.47, 19.94], [0.0, 7.48, 19.94], [2.99, 2.99, 19.94], [-0.0, 4.49, 19.94], [0.0, 1.5, 19.94], [-2.99, 2.99, 19.94], [3.88, 3.88, 20.84], [-3.88, 8.08, 20.84], [-2.1, 3.88, 20.84], [2.1, 8.08, 20.84], [2.99, 5.98, 21.44], [-2.99, 5.98, 21.44], [0.89, 5.09, 22.04], [-0.89, 6.88, 22.04], [-5.09, 5.09, 22.04], [-0.89, 0.89, 22.04], [-1.5, 8.97, 22.93], [1.5, 2.99, 22.93], [0.0, 0.0, 22.93], [-1.5, 2.99, 22.93], [1.5, 8.97, 22.93], [0.0, 5.98, 22.93], [5.09, 5.09, 23.83], [0.89, 0.89, 23.83], [-0.89, 5.09, 23.83], [0.89, 6.88, 23.83], [2.99, 5.98, 24.43], [-2.99, 5.98, 24.43], [1.97, 3.78, 25.11], [-2.04, 8.15, 25.04], [1.97, 9.75, 25.08], [-2.04, 2.15, 25.05], [-0.03, 10.25, 25.94], [0.03, 7.12, 25.92], [-2.96, 8.98, 25.98], [0.05, 4.2, 26.11], [0.07, 1.2, 25.98], [-2.94, 3.02, 25.94], [3.87, 4.11, 26.69], [-3.69, 8.1, 26.99], [-2.09, 4.14, 26.63], [2.33, 8.14, 27.0], [2.34, 5.84, 27.17], [-3.63, 5.86, 27.17], [0.79, 5.73, 29.12], [-0.49, 7.61, 28.04], [-5.21, 5.9, 29.3], [-0.55, 1.7, 28.06], [-1.79, 9.44, 29.08], [0.54, 3.6, 30.73], [-0.58, 0.71, 29.23], [-1.85, 3.47, 29.07], [1.07, 9.56, 28.38], [-0.5, 6.6, 29.2], [4.13, 5.77, 29.06], [-0.84, 1.39, 30.57], [-1.86, 5.78, 29.09], [-0.6, 7.27, 30.57], [0.52, 9.44, 31.08], [-3.26, 6.19, 54.23], [-3.15, 4.32, 54.56], [2.4, 7.15, 52.54], [-0.6, 3.12, 52.35], [-0.17, 6.82, 51.9], [-3.01, 3.53, 52.16], [-4.7, 5.08, 50.55], [-1.73, 5.23, 50.55], [2.71, 6.62, 50.22], [-0.27, 3.62, 50.35], [1.18, 8.07, 50.0], [-1.8, 2.1, 49.93], [-0.21, 0.47, 48.6], [-3.18, 3.73, 48.6], [-3.55, 6.11, 48.11], [-0.57, 4.06, 48.1], [-0.03, 9.2, 46.34], [2.96, 6.95, 46.34], [2.07, 8.88, 46.34], [-0.93, 1.3, 46.34], [-0.57, 4.06, 44.58], [-3.55, 6.11, 44.57], [-3.19, 3.73, 44.08], [-0.21, 0.47, 44.08], [-1.78, 2.07, 42.65], [1.21, 8.12, 42.65], [-0.3, 3.6, 42.39], [2.69, 6.59, 42.39], [-1.78, 5.13, 42.13], [-4.77, 5.06, 42.13], [-3.2, 3.46, 40.7], [-0.19, 6.72, 40.7], [-0.56, 3.12, 40.21], [2.42, 7.05, 40.2], [-3.02, 6.21, 38.44], [-0.03, 9.94, 38.44], [-0.92, 5.88, 38.44], [-3.92, 4.29, 38.44], [2.42, 7.05, 36.68], [-0.56, 3.12, 36.67], [-0.21, 6.72, 36.18], [-3.23, 3.45, 36.14], [-4.81, 5.1, 34.79], [-1.82, 5.07, 34.78], [2.69, 6.56, 34.51], [-0.27, 3.59, 34.49], [1.26, 8.14, 34.22], [-1.74, 2.01, 34.25], [-0.19, 0.51, 32.82], [-2.95, 3.62, 32.7], [-3.55, 6.0, 32.25], [-0.61, 4.1, 32.39], [2.61, 6.63, 30.39], [2.34, 8.65, 30.25], [2.72, 6.19, 54.23], [2.83, 4.32, 54.56], [-3.58, 7.15, 52.54], [-0.6, 9.1, 52.35], [-0.17, 0.83, 51.9], [2.97, 3.53, 52.16], [1.28, 5.08, 50.55], [4.25, 5.23, 50.55], [-3.27, 6.62, 50.22], [-0.27, 9.6, 50.35], [1.18, 2.08, 50.0], [-1.8, 8.08, 49.93], [-0.21, 6.45, 48.6], [2.8, 3.73, 48.6], [2.43, 6.11, 48.11], [-0.57, 10.04, 48.1], [-0.03, 3.22, 46.34], [-3.02, 6.95, 46.34], [2.07, 2.89, 46.34], [-0.93, 7.28, 46.34], [-0.57, 10.04, 44.58], [2.44, 6.11, 44.57], [2.8, 3.73, 44.08], [-0.21, 6.45, 44.08], [-1.78, 8.05, 42.65], [1.21, 2.14, 42.65], [-0.3, 9.58, 42.39], [-3.29, 6.59, 42.39], [4.2, 5.13, 42.13], [1.21, 5.06, 42.13], [2.78, 3.46, 40.7], [-0.19, 0.73, 40.7], [-0.56, 9.1, 40.21], [-3.56, 7.05, 40.2], [2.96, 6.21, 38.44], [-0.03, 3.96, 38.44], [5.06, 5.88, 38.44], [2.06, 4.29, 38.44], [-3.56, 7.05, 36.68], [-0.56, 9.11, 36.67], [-0.22, 0.73, 36.18], [2.77, 3.45, 36.16], [1.18, 5.1, 34.79], [4.16, 5.1, 34.87], [-3.29, 6.55, 34.51], [-0.3, 9.6, 34.49], [1.26, 2.14, 34.23], [-1.74, 7.99, 34.27], [-0.2, 6.43, 32.86], [2.9, 3.62, 32.73], [2.39, 6.04, 32.27], [-0.75, 10.17, 32.45], [-3.37, 6.73, 30.39], [2.53, 2.75, 30.39]], "relaxed_positions_A": [[2.97, 5.97, 6.88], [2.2, 4.0, 6.98], [-1.96, 8.13, 7.03], [1.96, 9.79, 7.05], [3.77, 7.93, 6.98], [-0.01, 10.33, 7.97], [0.01, 7.54, 7.96], [-2.92, 8.98, 7.83], [0.11, 4.35, 7.93], [-0.11, 1.56, 7.93], [2.92, 8.94, 7.84], [-2.1, 9.85, 8.86], [2.02, 2.11, 8.61], [-2.01, 3.83, 8.61], [2.1, 8.08, 8.88], [2.99, 5.97, 9.7], [-2.99, 5.97, 9.32], [0.89, 5.08, 10.08], [-0.94, 6.82, 10.07], [-5.04, 5.12, 10.08], [5.09, 6.86, 10.07], [-1.57, 8.96, 10.95], [1.49, 2.96, 10.86], [-5.95, 5.99, 10.97], [-1.59, 3.01, 10.86], [1.47, 8.96, 10.96], [-0.04, 5.95, 10.97], [-0.85, 11.07, 11.87], [0.9, 0.95, 11.85], [-0.91, 5.02, 11.85], [0.84, 6.85, 11.86], [2.99, 5.98, 12.46], [-2.99, 5.98, 12.46], [2.1, 3.88, 13.07], [-2.1, 8.08, 13.07], [-3.88, 3.88, 13.07], [-2.1, 2.1, 13.07], [0.0, 10.47, 13.96], [0.0, 7.48, 13.96], [2.99, 2.99, 13.96], [0.0, 4.49, 13.96], [0.0, 1.5, 13.96], [-2.99, 2.99, 13.96], [3.88, 3.88, 14.85], [-3.88, 8.08, 14.85], [-2.1, 3.88, 14.85], [2.1, 8.08, 14.85], [2.99, 5.98, 15.46], [-2.99, 5.98, 15.46], [0.89, 5.09, 16.06], [-0.89, 6.88, 16.06], [-5.09, 5.09, 16.06], [-0.89, 0.89, 16.06], [-1.5, 8.97, 16.95], [1.5, 2.99, 16.95], [0.0, 0.0, 16.95], [-1.5, 2.99, 16.95], [1.5, 8.97, 16.95], [0.0, 5.98, 16.95], [5.09, 5.09, 17.84], [0.89, 0.89, 17.84], [-0.89, 5.09, 17.84], [0.89, 6.88, 17.84], [2.99, 5.98, 18.45], [-2.99, 5.98, 18.45], [2.1, 3.88, 19.05], [-2.1, 8.08, 19.05], [-3.88, 3.88, 19.05], [-2.1, 2.1, 19.05], [0.0, 10.47, 19.94], [0.0, 7.48, 19.94], [2.99, 2.99, 19.94], [0.0, 4.49, 19.94], [0.0, 1.5, 19.94], [-2.99, 2.99, 19.94], [3.88, 3.88, 20.84], [-3.88, 8.08, 20.84], [-2.1, 3.88, 20.84], [2.1, 8.08, 20.84], [2.99, 5.98, 21.44], [-2.99, 5.98, 21.44], [0.89, 5.09, 22.04], [-0.89, 6.88, 22.04], [-5.09, 5.09, 22.04], [-0.89, 0.89, 22.04], [-1.5, 8.97, 22.93], [1.5, 2.99, 22.93], [0.0, 0.0, 22.93], [-1.5, 2.99, 22.93], [1.5, 8.97, 22.93], [0.0, 5.98, 22.93], [5.09, 5.09, 23.83], [0.89, 0.89, 23.83], [-0.89, 5.09, 23.83], [0.89, 6.88, 23.83], [2.99, 5.98, 24.43], [-2.99, 5.98, 24.43], [1.96, 3.79, 25.09], [-2.06, 8.14, 25.01], [1.97, 9.77, 25.06], [-2.07, 2.14, 25.02], [-0.01, 10.21, 25.94], [0.04, 7.13, 25.94], [-2.95, 8.99, 25.95], [0.04, 4.18, 26.07], [0.11, 1.19, 25.97], [-2.95, 3.02, 25.93], [3.89, 4.12, 26.63], [-3.67, 8.13, 26.99], [-2.09, 4.12, 26.61], [2.31, 8.15, 26.98], [2.36, 5.84, 27.2], [-3.5, 5.91, 27.19], [0.84, 5.78, 29.14], [-0.47, 7.63, 28.03], [-5.18, 5.87, 29.21], [-0.54, 1.68, 28.01], [-1.72, 9.44, 29.09], [0.59, 3.53, 30.78], [-0.55, 0.69, 29.18], [-1.76, 3.46, 29.12], [1.15, 9.59, 28.41], [-0.49, 6.59, 29.18], [4.14, 5.76, 29.03], [-0.78, 1.37, 30.53], [-1.82, 5.74, 29.02], [-0.68, 7.23, 30.55], [0.52, 9.38, 31.06], [-3.27, 6.19, 54.21], [-3.15, 4.32, 54.54], [2.4, 7.15, 52.52], [-0.6, 3.12, 52.33], [-0.17, 6.81, 51.88], [-3.01, 3.53, 52.14], [-4.7, 5.08, 50.53], [-1.73, 5.22, 50.53], [2.71, 6.62, 50.19], [-0.27, 3.62, 50.32], [1.18, 8.06, 49.97], [-1.8, 2.09, 49.91], [-0.21, 0.46, 48.58], [-3.18, 3.72, 48.57], [-3.55, 6.11, 48.08], [-0.57, 4.06, 48.08], [-0.03, 9.2, 46.32], [2.96, 6.95, 46.32], [2.07, 8.87, 46.32], [-0.93, 1.3, 46.32], [-0.57, 4.05, 44.55], [-3.55, 6.11, 44.55], [-3.19, 3.72, 44.06], [-0.21, 0.47, 44.05], [-1.78, 2.07, 42.62], [1.21, 8.12, 42.63], [-0.3, 3.6, 42.37], [2.69, 6.59, 42.37], [-1.78, 5.13, 42.1], [-4.77, 5.06, 42.11], [-3.2, 3.45, 40.68], [-0.19, 6.71, 40.67], [-0.56, 3.12, 40.18], [2.42, 7.05, 40.18], [-3.02, 6.21, 38.42], [-0.03, 9.94, 38.42], [-0.92, 5.88, 38.42], [-3.92, 4.29, 38.42], [2.42, 7.05, 36.65], [-0.56, 3.12, 36.65], [-0.2, 6.72, 36.18], [-3.2, 3.45, 36.14], [-4.8, 5.1, 34.76], [-1.8, 5.08, 34.76], [2.7, 6.56, 34.5], [-0.26, 3.59, 34.47], [1.29, 8.15, 34.18], [-1.72, 2.0, 34.23], [-0.18, 0.51, 32.82], [-2.97, 3.61, 32.7], [-3.55, 6.0, 32.22], [-0.64, 4.1, 32.35], [2.61, 6.61, 30.37], [2.36, 8.63, 30.23], [2.72, 6.19, 54.21], [2.83, 4.32, 54.54], [-3.58, 7.15, 52.52], [-0.6, 9.1, 52.33], [-0.17, 0.83, 51.88], [2.97, 3.53, 52.14], [1.28, 5.08, 50.53], [4.25, 5.22, 50.53], [-3.27, 6.62, 50.19], [-0.27, 9.6, 50.32], [1.18, 2.08, 49.97], [-1.8, 8.08, 49.91], [-0.21, 6.44, 48.58], [2.8, 3.72, 48.57], [2.43, 6.11, 48.08], [-0.57, 10.04, 48.08], [-0.03, 3.21, 46.32], [-3.02, 6.95, 46.32], [2.07, 2.89, 46.32], [-0.93, 7.28, 46.32], [-0.57, 10.04, 44.55], [2.44, 6.11, 44.55], [2.8, 3.72, 44.06], [-0.21, 6.45, 44.05], [-1.78, 8.05, 42.62], [1.21, 2.13, 42.63], [-0.3, 9.58, 42.37], [-3.29, 6.59, 42.37], [4.2, 5.13, 42.1], [1.21, 5.06, 42.11], [2.78, 3.45, 40.68], [-0.19, 0.73, 40.67], [-0.56, 9.1, 40.18], [-3.56, 7.05, 40.18], [2.96, 6.21, 38.42], [-0.03, 3.96, 38.42], [5.06, 5.88, 38.42], [2.06, 4.29, 38.42], [-3.56, 7.05, 36.65], [-0.56, 9.1, 36.65], [-0.21, 0.73, 36.18], [2.79, 3.45, 36.16], [1.19, 5.09, 34.76], [4.17, 5.09, 34.82], [-3.28, 6.55, 34.49], [-0.28, 9.59, 34.47], [1.29, 2.14, 34.19], [-1.72, 7.98, 34.24], [-0.19, 6.42, 32.86], [2.91, 3.62, 32.74], [2.4, 6.03, 32.25], [-0.75, 10.17, 32.4], [-3.32, 6.72, 30.38], [2.54, 2.74, 30.32]], "largest_force_eV_per_A": 0.018}, "notes_on_the_results": {"known_limit": "An outer plane is only partly filled on Sr₂In₂O₅(100) (which keeps InO of a plane of In₂O₂). Such a face's bare levels may be far from a real surface's, and so may the line-up where the crystals hardly bond. The comparison with measurements didn't count these among its partly filled polar planes. The crystals have begun to react or mix, which the values include, where atoms have lost at least half of their shortest bonds to their own crystal and are bonded to the other: 1 Ag of Ag₃PO₄ (from O to O). Our DFT code often warns that a k-mesh, which is shifted off Γ, lacks the crystal's symmetry. For 107 bulk crystals with that warning, the HSE06 gaps were within 0.1 eV of VASP's. Its effect on the slabs is untested.", "warnings": ["The slab of Sr₂In₂O₅ carries a field, by which its levels are put 0.14 eV lower at the interface than in its middle. The values are less sure for that.", "Alone, the slab of Sr₂In₂O₅ has states deep in its gap, as a face that isn't fully reconstructed does. Its bare levels, the dipole and the work may therefore be far from a real surface's.", "In r²SCAN's narrower gaps the two crystals' bands overlap, so charge that passes between them may make the offsets too small.", "The interface has rearranged, moving an atom of Ag in Ag₃PO₄ by 3.6 Å. The work includes that, and another search could end elsewhere."]}, "run_times": ["structure search with the learned potential PET-MAD and D3 (236 atoms): 695 s on 16 vCPUs (Intel Xeon).", "r²SCAN+rVV10 potentials and edges of a bulk crystal in our DFT code, 2 runs (16 to 18 atoms): 12 to 13 s each on 16 vCPUs (AMD EPYC, Intel Xeon).", "HSE06 band edges of a bulk crystal in our DFT code (16 atoms): 15 s on 16 vCPUs (AMD EPYC).", "HSE06 band edges of a bulk crystal in our DFT code (18 atoms): 15 s on 60 vCPUs (AMD EPYC).", "r²SCAN+rVV10 relaxation of a slab in our DFT code, 3 runs (108 to 236 atoms): 89 to 746 s each on 16 vCPUs (AMD EPYC).", "r²SCAN+rVV10 single point of a slab in our DFT code (236 atoms): 395 s on 60 vCPUs (AMD EPYC).", "r²SCAN+rVV10 single point of a slab in our DFT code, 2 runs (108 to 128 atoms): 133 to 144 s each on 16 vCPUs (AMD EPYC)."]}